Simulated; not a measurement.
{"formula": "CaAu2Ga5", "space_group": "C2/m", "property": "orbital make-up of the electronic states", "method": {"name": "r²SCAN, with Löwdin's projections of the states", "program": "our DFT code", "known_error": "In our tests on 61 crystals, our DFT code and VASP agreed within 0.05 eV on a centre and 1 point on a share nine times in ten, but another choice of orbitals often changes a share by 10 to 60% of itself, and typically moves a centre by 0.1 eV, or by 0.3 for an early metal's d and 0.7 for a metal's p."}, "notes": ["Our DFT code projects the states on free atoms' orbitals, made orthogonal by Löwdin's method, and our own script averages over energy, so counts and shares are approximate.", "A shell's centre is the mean energy of the middle 80% of its filled states, over all its element's atoms, and its marks are the means around their 10% and 90% points. Its count includes its share of the bonds, so a formally empty shell has one too.", "Energies are from the Fermi level, and states are counted down to −12 eV, or −17 for Ga 4s and Ga 4p. A shell may have gaps between its marks, so its centre is a mean and needn't be a level. Weight in a distant band can pull a mark far out, and the centre too.", "Densities of states are of both spins, and are converged to about 5%, except beside narrow peaks and in dips. Those at the Fermi level are averaged over about 0.1 eV, so beside a steep edge they take in its tail.", "The rest of the states lies in shells that aren't named, such as most elements' outer s, or in no orbital, as between the atoms. Most metals' empty p shells aren't projected on, so their neighbours' counts and shares take in part of that weight.", "The empty d shell of Ca is projected on for the shares, and not for the counts.", "The d shell of Ca is wide enough to take in part of the neighbours' states, so its weight at the Fermi level can be too high.", "These states are calculated without spin–orbit coupling, which would split Au 5d."], "structure": {"cell": {"a": 10.707, "b": 7.482, "c": 4.084, "beta": 110.25}, "sites": [["Ca", "2a", 0, 0, 0], ["Au", "4i", 0.2401, 0, 0.7127], ["Ga", "2b", 0, 0.5, 0], ["Ga", "8j", 0.1364, 0.3111, 0.6514]], "relaxed_in": "r²SCAN", "starting_structure": "a guess, made by putting other elements into a known structure and scaling its cell"}, "values": {"filled_shells": {"Au 5d": {"electrons_per_atom": 9.5, "centre_eV": -5.6, "lower_mark_eV": -6.8, "upper_mark_eV": -4.0}, "Ga 4s": {"electrons_per_atom": 1.2, "centre_eV": -6.39, "lower_mark_eV": -10.4, "upper_mark_eV": -1.6}, "Ga 4p": {"electrons_per_atom": 2.2, "centre_eV": -4.02, "lower_mark_eV": -8.8, "upper_mark_eV": -0.8}}, "states_at_the_fermi_level_per_eV_per_atom": 0.34, "mean_states_per_eV_per_atom_in_ranges_from_the_fermi_level": {"−1.5 to 0 eV": 0.31, "−0.3 to 0 eV": 0.32, "0 to 0.3 eV": 0.34, "0 to 1.5 eV": 0.29}, "shares_at_the_fermi_level_percent": {"Ga 4p": 54, "Ga 4s": 21, "Ca 3d": 8, "Au 5d": 8, "the rest": 10}, "states_at_the_fermi_level_per_eV_per_atom_of_its_element": {"Ca 3d": 0.21, "Au 5d": 0.1, "Ga 4s": 0.11, "Ga 4p": 0.29}}, "ground_state": {"method": "r²SCAN", "program": "our DFT code", "energy_above_hull_meV_per_atom": 79, "magnetic_order": "none"}, "notes_on_the_results": {"notes": ["Within 1.5 eV of the Fermi level the density of states, per eV and atom and averaged over about 0.1 eV, is highest (0.42) at the upper end of that range. Within 1.5 eV of the Fermi level it is lowest (0.20) at +0.70 eV."]}, "run_times": {"this_property": ["Our DFT code, r²SCAN single point with density of states, 2 runs (8 atoms, 324 k-points, 2,057-point k-mesh for the density of states): 31 to 35 s each on 16 vCPUs (AMD EPYC).", "Of these, the runs added for the analysis of the shells (methods run: r²SCAN) used 9.3 vCPU-minutes.", "Of these, the runs added for the analysis of the Fermi level (methods run: r²SCAN) used 8.3 vCPU-minutes.", "A calculation may also rest on runs that weren't added for it."]}}